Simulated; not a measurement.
{"series": "Local modes of La_Hf–Si_Hf(-1) across hosts", "what_changes": "the host", "about": "These values are gathered from the members' own records, and the series may have further members that aren't given here. A pair of members is compared in the methods that have both. The methods disagree on it if two put it in opposite orders, each by more than any stated margin, and it's otherwise too close to tell if one is within that margin. Signs are counted likewise. A percentage is null where the mean size is within the margin. Agreement between methods doesn't show that they're right.", "quantities": [{"quantity": "the harmonic wavenumber of the highest local vibrational mode of the defect's light atoms and their neighbours, in cm⁻¹", "methods_and_checks": ["Plane-wave PAW DFT in VASP, by finite displacements, in cells of 64 to 224 sites. Each method relaxes the defect itself, on one fixed lattice. A mode counts as local only outside the host's phonon bands, so a defect with none may still vibrate faster than one whose mode lies in a gap between them. Another method's value is for the mode that is highest in r²SCAN, though it may not be that method's own highest. It's r²SCAN's value times their ratio, which may be from a smaller cell or fewer k-points. A small v is a vacancy. For modes of heavier atoms, r²SCAN passed a check against 45 measured lines in semiconductors, with none in an oxide. It found no mode for one. Its harmonic values of the rest were 2.0% off on average and 9% at worst, and its changes between defects in one host were 8% off, with the right sign in 269 of the 270 that were over 3%. HSE06 was about 2% off, and PBEsol and RPBE 3 to 4% too low."], "members": [{"member": "monoclinic HfO₂", "note": "In r²SCAN it lies 16% above the host's phonon bands. The light atom with the largest share is Si (16%), which is nearest to O at 1.63 Å and O at 1.66 Å. Its form may be metastable in r²SCAN.", "r²SCAN": 955.0, "HSE06": 958.0, "PBEsol": 920.0}, {"member": "polar orthorhombic HfO₂", "note": "In r²SCAN it lies 10% above the host's phonon bands. The light atom with the largest share is Si (26%), which is nearest to O at 1.66 Å and O at 1.68 Å.", "r²SCAN": 866.0, "HSE06": 873.0, "PBEsol": 834.0, "RPBE": 838.0}], "agreement": {"margin": 10.0, "all methods": {"on_each_member's_sign": {"agree": 2, "disagree": 0}, "on_each_pair's_order": {"agree": 1, "disagree": 0}}, "HSE06 against r²SCAN": {"on_each_member's_sign": {"agree": 2, "disagree": 0}, "on_each_pair's_order": {"agree": 1, "disagree": 0}, "mean_difference": 5.0, "mean_absolute_difference_as_percent_of_the_mean_size": 0.5, "mean_absolute_difference_in_changes_between_members_as_percent_of_their_mean_size": 4.5}, "PBEsol against r²SCAN": {"on_each_member's_sign": {"agree": 2, "disagree": 0}, "on_each_pair's_order": {"agree": 1, "disagree": 0}, "mean_difference": -33.5, "mean_absolute_difference_as_percent_of_the_mean_size": 3.7, "mean_absolute_difference_in_changes_between_members_as_percent_of_their_mean_size": 3.4}}}]}